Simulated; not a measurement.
{"title": "Ordered monolayers of R–NH₂ (R = butyl) on bare Ta(110)", "method": "Plane-wave PAW DFT in VASP 6.6.1, at 0 K with no vibrations. rev-vdW-DF2 relaxed the structures, and r²SCAN+rVV10, optB88-vdW and BEEF-vdW are single points on those. The three vdW-DFs use VASP's recommended PAW datasets at 500 eV, and r²SCAN+rVV10 harder ones at 600 eV. The single points have real-space projectors, a dipole correction and on a metal a finer mesh of k-points than the relaxations. Smearing is Gaussian, of 0.15 eV on a metal and otherwise 0.03, and energies are extrapolated to none. At each density, rigid molecules with extended chains were packed from random starts, the learned potential PET-MAD-S with D3 relaxed and varied the best of those, and DFT relaxed the lowest few. The free molecule is the lowest of up to four conformers, with its chain extended.", "known_errors": "This kind of calculation missed our marks against measured monolayers, each of which was compared at its measured density, or else at the one with the lowest energy per molecule. For 33 layers the change of work function was off by 0.5 to 0.6 eV (69 to 87%, by the functional), mostly too negative, which is about as poor as guessing one value. Only 8 of those were measured from a clean face, and there rev-vdW-DF2 was off by 0.4 eV (56%). The tilts of 22 were off by 23° (109%), mostly too large. The thicknesses of 13 were off by 18%, and the densities of 18 by 19%, both mostly too small. The energies are unchecked. A second, harder search of 55 random layers found a packing over 0.1 eV lower for 3 of them, by up to 0.3 eV (16%). It moved their changes of work function, which depend strongly on the packing, by about 0.14 eV (12%) on average, and by up to 1.6 eV. Finer k-points moved 16 layers' energies by at most 0.02 eV (0.3% on average). The layer is a perfect crystal with at most three molecules in its cell, on a flat face. So small a cell can space the heads unevenly, which overstates a layer's crowding. A real layer has disordered chains, domains and pinholes, and may rebuild the face, as thiolates do on Cu, Ag and Au by binding adatoms. The search started from the stated form of the head, with acidic protons free to move, so another form may be lower. No barrier to forming the layer, or to its falling apart, was calculated. The energies leave out the entropy that a gas loses on binding, and any solvent, so they don't by themselves say which density forms. ", "face": {"name": "bare Ta(110)", "made": "The slab was cut from the bulk crystal, with 4 atomic layers. The lowest 2 are held at the bulk's places. It keeps the lattice constants of r²SCAN+rVV10, and was relaxed again in each layer's own cell."}, "molecule": {"formula": "C₄H₁₁N", "smiles": "NCCCC", "R": "butyl"}, "equation": "R–NH₂ → RNH₂*", "notation": "* marks what is on the face, and a negative energy is downhill from the clean face and the gas. A tilt is from the face's normal, and the thickness runs from the clean face's highest atom to each molecule's highest, both other than H, and is averaged over the cell's molecules. The change of work function is that of the vacuum level over the face, against that under the slab.", "layers": [{"molecules_per_nm²": 5.21, "area_per_molecule_Å²": 19.2, "molecules_in_the_cell": 2, "k_points": "5×9", "energy_of_the_equation_per_molecule_eV": {"rev-vdW-DF2": -1.17, "r²SCAN+rVV10": -1.25, "optB88-vdW": -1.31, "BEEF-vdW": -0.83}, "energy_per_area_in_rev-vdW-DF2_eV_per_nm²": -6.1, "change_of_work_function_eV": {"rev-vdW-DF2": -2.98, "r²SCAN+rVV10": -3.18, "optB88-vdW": -2.98, "BEEF-vdW": -2.96}, "work_function_of_the_clean_slab_eV": {"rev-vdW-DF2": 5.0, "r²SCAN+rVV10": 5.0, "optB88-vdW": 4.99, "BEEF-vdW": 5.01}, "tilt_of_each_tail_degrees": [36, 8], "thickness_Å": 7.1, "gauche_bonds_within_the_cell's_tails": 0, "each_molecule's_bonds_to_the_face_Å": ["N–Ta 2.34", "N–Ta 2.33"], "packings_relaxed_with_the_potential": 80, "DFT's_other_packings_above_it_eV_per_molecule": [0.03, 0.05]}, {"molecules_per_nm²": 4.35, "area_per_molecule_Å²": 23.0, "molecules_in_the_cell": 1, "k_points": "8×10", "energy_of_the_equation_per_molecule_eV": {"rev-vdW-DF2": -1.27, "r²SCAN+rVV10": -1.35, "optB88-vdW": -1.39, "BEEF-vdW": -0.98}, "energy_per_area_in_rev-vdW-DF2_eV_per_nm²": -5.5, "change_of_work_function_eV": {"rev-vdW-DF2": -2.76, "r²SCAN+rVV10": -2.95, "optB88-vdW": -2.77, "BEEF-vdW": -2.75}, "work_function_of_the_clean_slab_eV": {"rev-vdW-DF2": 5.03, "r²SCAN+rVV10": 5.01, "optB88-vdW": 4.99, "BEEF-vdW": 5.01}, "tilt_of_each_tail_degrees": [37], "thickness_Å": 6.7, "gauche_bonds_within_the_cell's_tails": 0, "each_molecule's_bonds_to_the_face_Å": ["N–Ta 2.33"], "packings_relaxed_with_the_potential": 56, "DFT's_other_packings_above_it_eV_per_molecule": [0.02, 0.06]}, {"molecules_per_nm²": 3.72, "area_per_molecule_Å²": 26.8, "molecules_in_the_cell": 2, "k_points": "4×8", "energy_of_the_equation_per_molecule_eV": {"rev-vdW-DF2": -1.27, "r²SCAN+rVV10": -1.38, "optB88-vdW": -1.4, "BEEF-vdW": -0.94}, "energy_per_area_in_rev-vdW-DF2_eV_per_nm²": -4.7, "change_of_work_function_eV": {"rev-vdW-DF2": -2.59, "r²SCAN+rVV10": -2.77, "optB88-vdW": -2.59, "BEEF-vdW": -2.57}, "work_function_of_the_clean_slab_eV": {"rev-vdW-DF2": 4.99, "r²SCAN+rVV10": 5.01, "optB88-vdW": 4.99, "BEEF-vdW": 5.01}, "tilt_of_each_tail_degrees": [52, 61], "thickness_Å": 5.6, "gauche_bonds_within_the_cell's_tails": 0, "each_molecule's_bonds_to_the_face_Å": ["N–Ta 2.34", "N–Ta 2.33"], "packings_relaxed_with_the_potential": 78, "DFT's_other_packings_above_it_eV_per_molecule": [0.04, 0.13]}], "between_the_densities": {"molecules_per_nm²_with_the_lowest_energy_per_molecule": {"rev-vdW-DF2": 3.72, "r²SCAN+rVV10": 3.72, "optB88-vdW": 3.72, "BEEF-vdW": 4.35}, "one_density_is_within_0.05_eV_of_the_lowest_in_every_method": true, "energy_of_each_added_molecule_eV": {"from 3.72 to 4.35 per nm²": {"rev-vdW-DF2": -1.2, "r²SCAN+rVV10": -1.2, "optB88-vdW": -1.3, "BEEF-vdW": -1.3}, "from 4.35 to 5.21 per nm²": {"rev-vdW-DF2": -0.7, "r²SCAN+rVV10": -0.7, "optB88-vdW": -0.9, "BEEF-vdW": -0.1}}, "note": "An added molecule's energy is a small difference between two layers, which magnifies their errors several times."}, "structure_of_one_layer": {"molecules_per_nm²": 4.35, "cell_Å": [[4.754, 2.689, 0.0], [-3.803, 2.689, 0.0], [0.0, 0.0, 36.0]], "atoms_Å": ["Ta 0.95 1.34 1.00 held", "Ta 1.90 2.69 3.33 held", "Ta -1.90 1.34 5.66", "Ta -0.94 2.70 7.87", "Ta 0.00 4.03 1.00 held", "Ta 0.00 0.00 3.33 held", "Ta 0.94 1.34 5.66", "Ta 1.90 2.67 7.87", "Ta -1.90 1.34 1.00 held", "Ta -0.95 2.69 3.33 held", "Ta 0.01 4.04 5.66", "Ta -0.01 0.00 8.12", "N -3.66 2.62 10.45", "C -4.55 3.37 11.36", "C -4.16 3.27 12.83", "C -2.82 3.93 13.16", "C -2.46 3.83 14.65", "H -3.72 1.60 10.63", "H -2.68 2.91 10.56", "H -5.57 2.99 11.18", "H -4.53 4.42 11.02", "H -4.96 3.74 13.43", "H -4.14 2.20 13.14", "H -2.86 4.99 12.85", "H -2.01 3.47 12.56", "H -3.22 4.33 15.27", "H -2.40 2.78 14.97", "H -1.49 4.31 14.86"]}, "run_times": ["rev-vdW-DF2 relaxation of a molecule in VASP, with the learned potential PET-MAD-S choosing the steps, 2 runs (16 atoms): 189 to 276 s each on 32 vCPUs (AMD EPYC).", "single points of a molecule in VASP, in rev-vdW-DF2, optB88-vdW, BEEF-vdW (16 atoms): 224 s on 32 vCPUs (AMD EPYC).", "single points of a molecule in VASP, in r²SCAN+rVV10 (16 atoms): 197 s on 32 vCPUs (Intel Xeon).", "search over packings with the learned potential PET-MAD-S and D3, 2 runs (52 to 60 atoms): 259 to 299 s each on 32 vCPUs (AMD EPYC).", "rev-vdW-DF2 relaxation in VASP, with the learned potential PET-MAD-S choosing the steps, 6 runs (52 to 60 atoms): 1,303 to 2,060 s each on 32 vCPUs (AMD EPYC, Intel Xeon).", "rev-vdW-DF2 relaxation in VASP, with the learned potential PET-MAD-S choosing the steps, 12 runs (12 to 28 atoms): 459 to 1,719 s each on 16 vCPUs (AMD EPYC, Intel Xeon).", "single points in VASP, in rev-vdW-DF2, optB88-vdW, BEEF-vdW, 5 runs (52 to 60 atoms): 1,776 to 3,122 s each on 32 vCPUs (AMD EPYC, Intel Xeon).", "single points in VASP, in rev-vdW-DF2, optB88-vdW, BEEF-vdW, 7 runs (12 to 28 atoms): 1,430 to 4,315 s each on 16 vCPUs (AMD EPYC).", "single points in VASP, in r²SCAN+rVV10, 6 runs (12 to 60 atoms): 1,179 to 4,912 s each on 32 vCPUs (AMD EPYC).", "single points in VASP, in rev-vdW-DF2, with spin, 2 runs (52 to 60 atoms): 699 to 1,537 s each on 32 vCPUs (Intel Xeon).", "search over packings with the learned potential PET-MAD-S and D3 (28 atoms): 132 s on 16 vCPUs (AMD EPYC).", "single points in VASP, in rev-vdW-DF2, with spin (28 atoms): 1,037 s on 16 vCPUs (AMD EPYC)."]}